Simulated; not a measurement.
{"formula": "Cu4Hf7S16", "space_group": "R3m", "property": "effective masses", "method": {"name": "r²SCAN without spin–orbit coupling or phonons, as the bare bands' conductivity masses, averaged over each edge's carriers at 300 K", "program": "The DFT code and BoltzTraP2 26.3.1"}, "notes": ["A carrier's mass is the harmonic mean over directions.", "The distance to the next band is the least at one k-point, among the states within 0.1 eV of the edge.", "Spin–orbit coupling splits a degenerate valence top, and can make the holes' density-of-states mass lighter.", "The remaining notes are on the crystal's structure and ground state.", "r²SCAN puts Cu's and Ag's filled d levels too high, so such a compound's gap is typically 0.6 to 1.1 eV too narrow, and can close."], "caution": "Some of these results are doubtful; see the notes after them.", "values": {"electron_mass_mₑ": 0.41, "electron_masses_by_direction_mₑ": {"in the ab plane": 0.44, "along c": 0.37}, "electron_density_of_states_mass_mₑ": 0.38, "effective_density_of_conduction_states_at_300_K_per_cm3": 6e+18, "conduction_bottom_at": "Γ", "distance_to_the_next_conduction_band_eV": 0.33, "hole_mass_mₑ": 1.2, "hole_masses_by_direction_mₑ": {"in the ab plane": 1.1, "along c": 1.4}, "hole_density_of_states_mass_mₑ": 3.2, "effective_density_of_valence_states_at_300_K_per_cm3": 1.4e+20, "valence_top_at": "Γ", "distance_to_the_next_valence_band_eV": 0.0}, "structure": {"cell": {"a": 7.366, "c": 35.621}, "sites": [["Cu", "3a", 0, 0, 0], ["Cu", "3a", 0, 0, 0.1188], ["Cu", "3a", 0, 0, 0.287], ["Cu", "3a", 0, 0, 0.6202], ["Hf", "3a", 0, 0, 0.81], ["Hf", "9b", 0.1614, 0.8386, 0.3892], ["Hf", "9b", 0.1675, 0.8325, 0.8927], ["S", "3a", 0, 0, 0.1845], ["S", "3a", 0, 0, 0.4305], ["S", "3a", 0, 0, 0.6841], ["S", "3a", 0, 0, 0.9334], ["S", "9b", 0.1601, 0.8399, 0.7656], ["S", "9b", 0.1677, 0.8323, 0.2634], ["S", "9b", 0.1705, 0.8295, 0.0176], ["S", "9b", 0.1742, 0.8258, 0.5175]], "relaxed_in": "r²SCAN", "starting_structure": "a guess, made by putting other elements into another crystal's structure, and relaxing or resizing it with learned potentials"}, "ground_state": {"method": "r²SCAN", "program": "dft", "energy_above_hull_meV_per_atom": 0, "magnetic_order": "none"}, "notes_on_the_results": {"notes": ["Two bands meet at the valence top, to within 5 meV.", "The gap of these bands, 0.55 eV, is well under HSE06's with spin–orbit coupling, 1.19, so their edges may be other states than the real ones, or have other shapes."], "on_the_method": {"known_error": "These bands' gap is far from HSE06's, which our tests don't cover, and a light band's mass can then be off by a factor of two or more."}}, "run_times": {"this_property": ["r²SCAN single point with band energies, 6 runs (27 atoms, 49 k-points): from 25 s (bands at 16 k-points) to 3.5 min (bands at 320 k-points) on 16 vCPUs (AMD EPYC), summing to 13 min.", "BoltzTraP2, band interpolation and Boltzmann transport (27 atoms, 9 bands, 582 irreducible k-points): 8 s on 4 vCPUs (AMD EPYC).", "Together these used 3.4 vCPU-hours."]}}